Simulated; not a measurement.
{"formula": "BaIn2Te4", "space_group": "P4/nbm", "property": "effective masses", "method": {"name": "r²SCAN+rVV10 without spin–orbit coupling or phonons, as the bare bands' conductivity masses, averaged over each edge's carriers at 300 K", "program": "The DFT code and BoltzTraP2 26.3.1", "known_error": "In our tests against HSE06 with spin–orbit coupling, r²SCAN's mean masses were 8% off for the electrons of 12 semiconductors and 13% off for the holes of nine, which were mostly too light."}, "notes": ["A carrier's mass is the harmonic mean over directions.", "The distance to the next band is the least at one k-point, among the states within 0.1 eV of the edge.", "Spin–orbit coupling on its heavy atoms can change the masses markedly.", "The remaining notes are on the crystal's structure and ground state.", "The gap in r²SCAN+rVV10 is typically 20 to 30% too narrow, by our tests.", "With spin–orbit coupling a gap in r²SCAN+rVV10 is usually too narrow, so it needn't be nearer the real one than the gap without."], "caution": "Some of these results are doubtful; see the notes after them.", "structure": {"origin_choice": 2, "cell": {"a": 8.568, "c": 7.141}, "sites": [["Ba", "2a", 0.25, 0.25, 0], ["In", "2c", 0.75, 0.25, 0], ["In", "2d", 0.75, 0.25, 0.5], ["Te", "8m", 0.0703, 0.9297, 0.25]], "relaxed_in": "r²SCAN+rVV10", "starting_structure": "a guess, made by putting other elements into another crystal's structure, and relaxing or resizing it with learned potentials"}, "values": {"electron_mass_mₑ": 0.27, "electron_masses_by_direction_mₑ": {"in the ab plane": 0.35, "along c": 0.18}, "electron_density_of_states_mass_mₑ": 0.44, "effective_density_of_conduction_states_at_300_K_per_cm3": 7.3e+18, "conduction_bottom_at": "Z", "distance_to_the_next_conduction_band_eV": 0.55, "hole_mass_mₑ": 0.81, "hole_masses_by_direction_mₑ": {"in the ab plane": 1.0, "along c": 0.57}, "hole_density_of_states_mass_mₑ": 1.7, "effective_density_of_valence_states_at_300_K_per_cm3": 5.5e+19, "valence_top_at": "Γ", "distance_to_the_next_valence_band_eV": 0.0}, "ground_state": {"method": "r²SCAN+rVV10", "program": "dft", "energy_above_hull_meV_per_atom": 0, "magnetic_order": "none"}, "notes_on_the_results": {"notes": ["The conduction band comes within 0.02 eV of its bottom at Γ too.", "HSE06 puts a band edge in another valley, so the masses may differ from these."]}, "run_times": {"this_property": ["r²SCAN+rVV10 single point with band energies (14 atoms, 16 k-points, bands at 18 k-points): 20 s on 4 vCPUs (AMD EPYC).", "r²SCAN+rVV10 single point with band energies, 5 runs (14 atoms, 16 k-points): from 23 s (bands at 98 k-points) to 37 s (bands at 320 k-points) on 16 vCPUs (AMD EPYC), summing to 2.6 min.", "BoltzTraP2, band interpolation and Boltzmann transport (14 atoms, 6 bands, 582 irreducible k-points): 10 s on 4 vCPUs (AMD EPYC).", "Together these used 44 vCPU-minutes."]}}